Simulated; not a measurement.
{"series": "Defects between the sites in monoclinic ZrO2, at the charge +4", "what_changes": "the guest", "about": "These values are gathered from the members' own records, and the series may have further members that aren't given here. A pair of members is compared in the methods that have both. The methods disagree on it if two put it in opposite orders, each by more than any stated margin, and it's otherwise too close to tell if one is within that margin. Signs are counted likewise. A percentage is null where the mean size is within the margin. Agreement between methods doesn't show that they're right.", "quantities": [{"quantity": "the relaxation volume with the Fermi level tied to the conduction band's edge, in Å³", "methods_and_checks": ["Plane-wave PAW DFT, from supercells' stresses, with each method on its own lattice. Against measurements, and as a share of their mean size, HSE06 missed the volumes of 12 dopants in Si, Ge, GaAs and diamond by 20% on average, the pressure shifts of 16 levels in Si, Ge, GaAs and InP by 19%, and the traceless dipoles of 6 defects in Si and diamond by 26%, with every clear sign right. Most of those levels' shifts are largely the band's own. No other host was checked, and so no oxide or nitride."], "members": [{"member": "an interstitial C", "HSE06": 13.2, "DD-r²SCAN": 18.3, "r²SCAN": 18.2}, {"member": "an interstitial Zr", "note": "The search had doubts of its own about this state, such as a rearranged host or a poor fit to a point charge.", "HSE06": 19.4, "DD-r²SCAN": 21.0, "r²SCAN": 20.9}], "agreement": {"margin": 0.7, "all methods": {"on_each_member's_sign": {"agree": 2, "disagree": 0}, "on_each_pair's_order": {"agree": 1, "disagree": 0}}, "DD-r²SCAN against HSE06": {"on_each_member's_sign": {"agree": 2, "disagree": 0}, "on_each_pair's_order": {"agree": 1, "disagree": 0}, "mean_difference": 3.35, "mean_absolute_difference_as_percent_of_the_mean_size": 20.6, "mean_absolute_difference_in_changes_between_members_as_percent_of_their_mean_size": 56.5}, "r²SCAN against HSE06": {"on_each_member's_sign": {"agree": 2, "disagree": 0}, "on_each_pair's_order": {"agree": 1, "disagree": 0}, "mean_difference": 3.25, "mean_absolute_difference_as_percent_of_the_mean_size": 19.9, "mean_absolute_difference_in_changes_between_members_as_percent_of_their_mean_size": 56.5}}}]}